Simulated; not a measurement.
{"series": "Pairs of Zn on a site of Al with a defect on a site of N in wurtzite AlN, at the charge 0", "what_changes": "the partner", "about": "These values are gathered from the members' own records, and the series may have further members that aren't given here. A pair of members is compared in the methods that have both. The methods disagree on it if two put it in opposite orders, each by more than any stated margin, and it's otherwise too close to tell if one is within that margin. Signs are counted likewise. A percentage is null where the mean size is within the margin. Agreement between methods doesn't show that they're right.", "quantities": [{"quantity": "the relaxation volume, in Å³", "methods_and_checks": ["Plane-wave PAW DFT, from supercells' stresses, with each method on its own lattice. Against measurements, and as a share of their mean size, HSE06 missed the volumes of 12 dopants in Si, Ge, GaAs and diamond by 20% on average, the pressure shifts of 16 levels in Si, Ge, GaAs and InP by 19%, and the traceless dipoles of 6 defects in Si and diamond by 26%, with every clear sign right. Most of those levels' shifts are largely the band's own. No other host was checked, and so no oxide or nitride."], "members": [{"member": "C on a site of N", "HSE06": 7.1, "DD-r²SCAN": 7.1, "r²SCAN": 6.4}, {"member": "O on a site of N", "HSE06": 2.8, "DD-r²SCAN": 2.6, "r²SCAN": 2.6}, {"member": "S on a site of N", "HSE06": 14.9, "DD-r²SCAN": 14.8, "r²SCAN": 14.8}, {"member": "a vacancy of N", "HSE06": 1.0, "DD-r²SCAN": 1.0, "r²SCAN": 0.7}], "agreement": {"margin": 0.7, "all methods": {"on_each_member's_sign": {"agree": 3, "disagree": 0, "too_close_to_tell": 1}, "on_each_pair's_order": {"agree": 6, "disagree": 0}}, "DD-r²SCAN against HSE06": {"on_each_member's_sign": {"agree": 4, "disagree": 0}, "on_each_pair's_order": {"agree": 6, "disagree": 0}, "mean_difference": -0.075, "mean_absolute_difference_as_percent_of_the_mean_size": 1.2, "mean_absolute_difference_in_changes_between_members_as_percent_of_their_mean_size": 1.5}, "r²SCAN against HSE06": {"on_each_member's_sign": {"agree": 3, "disagree": 0, "too_close_to_tell": 1}, "on_each_pair's_order": {"agree": 6, "disagree": 0}, "mean_difference": -0.325, "mean_absolute_difference_as_percent_of_the_mean_size": 5.0, "mean_absolute_difference_in_changes_between_members_as_percent_of_their_mean_size": 4.1}}}]}